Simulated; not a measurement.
{"reaction": "MoOF4 + Si(OH)(NH2)3 → MoO(OSi(NH2)3)F3 + HF", "site": "Si(OH)(NH2)3 stands for a silanol on nitride. The surface is silicon nitride.", "what": "Exchange. It breaks Mo–F and H–O, and makes Mo–O and H–F.", "about": "In area-selective deposition, unwanted growth often starts at a few sites or flaws of the surface that should stay bare. This is one first reaction at such a site, of a precursor, a fragment of one, an inhibitor, a co-reactant or a by-product. The second reactant is a small molecule that stands for one site of a surface, and its other groups only cap the bonds that would go on into the solid. It's free in the gas, so it lacks the solid's stiffness, crowding and neighbouring sites, and a cap that bends round and binds can set a value or a trend. Each molecule is taken as a monomer, though some dimerise, as many of Al's do. The entropies and rates are those of two free molecules, so they don't give a chance of sticking to a surface. The reaction was listed by rule, so the same pair may react faster in another way, and its molecules may never have been made. A complex may be held by a cap, and needn't be the lowest. Formulas show which atoms were joined at the start, and no multiple bonds.", "method": {"program": "PySCF 2.15.1, in Gaussian basis sets with density fitting. Elements beyond Kr have scalar-relativistic core potentials, and lighter ones no relativity.", "search": "The learned potential OrbMol-v2 searched each molecule's shapes, conformers and spins. It sought the path from random guesses with the bonds half made, and by drawing the free molecules together, and followed each saddle down on both sides. Isomers of one complex are taken to interconvert freely.", "structures": "The lowest few forms of each molecule and the lowest path's saddles were relaxed in ωB97X-D3(BJ), in def2-TZVP with def2-SVP on C and H. So were that path's intermediates, and the reactants' complex and the deepest one where the potential binds them by over 34 kJ/mol, in one whole spin. That functional also gave the harmonic vibrations (by finite differences), the dipoles, the Mayer bond orders and the Hirshfeld charges, whose free atoms are spherical, spin-restricted Hartree–Fock ones. A structure that is marked as repeated is ωB97X-V's instead, as are its vibrations.", "energies": "Single points on those structures in def2-TZVPD, with no counterpoise correction. ωB97M-V is the main method, and each molecule has the spin that is lowest in it. Open shells are unrestricted, and so is a singlet saddle, pair's complex or molecule with a partly filled d shell, where ωB97X-D3(BJ) finds that lower. Those states were tested for stability only in that functional, from which the others start. The d⁰ molecules of Cr, Ru and Os were tested too, unless a doubt says otherwise, but are taken as open shells only where all four functionals prefer that by 8 kJ/mol or more, since exact exchange favours it. Other singlet molecules are restricted and untested. r²SCAN has no exact exchange, and usually puts barriers too low. Spin–orbit coupling is left out, but for the levels of free O, OH and halogen atoms, which are from separate first-order PBE0 runs in our DFT code.", "CCSD(T)": "On restricted Hartree–Fock orbitals with a frozen core, in def2-TZVPP, plus MP2's change on going to def2-QZVPP. It isn't extrapolated to a complete basis. Transition metals' outer s and p shells, and the d shells of Ga to Br and In to I, are correlated in these valence bases with no counterpoise correction, which overbinds their saddles and complexes (by up to 26 kJ/mol, or 39%, in a few tests in MP2).", "thermal_terms": "Ideal gases at 1 bar, of rigid rotors with unscaled harmonic vibrations, each in one conformer. The entropy of modes under about 100 cm⁻¹ is damped by Grimme's formula. All the methods share these terms.", "rates": "Transition-state theory from the free reactants over each saddle, with Eckart's tunnelling. That is in series with their meeting, as hard spheres 5 Å across, and with the products' parting, by detailed balance with such a meeting (or for a single product, with its falling apart at kT/h). They're forward rates, in the limit of high pressure, with any complex in a steady state. An error of 10 kJ/mol changes one eightfold at 300 °C. The shared entropies' error can be tenfold too, and isn't in the spread."}, "known_errors": ["Against measurements on small molecules, ωB97M-V missed three of our five marks. Its reaction enthalpies are off by 7 kJ/mol on average (8%) in 27 cases with no transition metal, which passed, and by 20 (24%) in 14 with one, which missed. Its 16 rates of abstraction are off threefold on average, which passed. Its 12 other rates are off twentyfold, and their changes between like cases by 106%, which missed. The worst are its only two of transition metals: Ti(NMe2)4 with NH3 is ten million times too slow, for no known reason, and Fe(CO)4 with H2, which changes spin, 20,000 times too fast. Its 20 activation energies are off by 7 kJ/mol (42%), which missed. In that order CCSD(T), which lacks that Ti case, is off by 6%, 16%, elevenfold, eightfold and 21%. Four more cases have no calculated rate. Nearly all the rates are of silanes and germanes, and none is of Mo, W, Ru, Rh or Ir, nor of an exchange between centres, a silylation, an addition to an oxo or a transfer of O.", "In 47 random cases with a rate, most of them small, a separate search from other random starts gave one over ten times higher in 1 (2%), by 300,000 times, and over ten times lower in 2.", "DFT refines only the potential's lowest saddle for a stage, unless that fails. ", "No site's model was checked against a measurement on a surface. So a small difference between two sites may be chance."], "molecules": {"MoOF4": {"spin": "singlet", "reacting_bonds": ["Mo–F 1.84 Å, order 0.90"], "charges_e": ["Mo +1.13"], "dipole_D": 0.24, "symmetry_number": 4}, "Si(OH)(NH2)3": {"spin": "singlet", "reacting_bonds": ["H–O 0.96 Å, order 0.94"], "dipole_D": 1.44, "symmetry_number": 1}, "MoO(OSi(NH2)3)F3": {"repeated": "So it was repeated in ωB97X-V, which gave any structure and vibrations here. ", "spin": "singlet", "reacting_bonds": ["Mo–O 1.87 Å, order 0.99"], "charges_e": ["Mo +1.03"], "dipole_D": 6.0, "symmetry_number": 1}, "HF": {"spin": "singlet", "reacting_bonds": ["H–F 0.93 Å, order 0.97"], "dipole_D": 1.9, "symmetry_number": 1}}, "reaction_enthalpy_at_298_K_kJ_mol": {"ωB97M-V": -43.1, "PW6B95-D3(BJ)": -48.7, "PBE0-D3(BJ)": -45.4, "r²SCAN-D4": -38.3, "CCSD(T)": -55.4, "range": "17.1 kJ/mol, 37% of their mean size", "signs": "agree"}, "of_which_zero_point_kJ_mol": -4.2, "reaction_entropy_at_298_K_J_mol_K": -40.1, "ωB97M-V_reaction_free_energy_at_1_bar_kJ_mol": {"100 °C": -27.7, "200 °C": -23.3, "300 °C": -18.9, "400 °C": -14.5}, "paths": [{"whole_spin": "singlet", "tries": 224, "path": "The lowest found. A lower one may exist.", "stages": [{"saddle_between": "the reactants' complex and the products' complex, by descents on the potential, whose saddle is like this one", "imaginary_mode_cm-1": "764i", "enthalpy_over_the_free_reactants_at_298_K_kJ_mol": {"ωB97M-V": -4.4, "PW6B95-D3(BJ)": -3.9, "PBE0-D3(BJ)": -7.4, "r²SCAN-D4": -12.5, "range": "8.6 kJ/mol, of values near zero", "signs": "agree"}, "of_which_zero_point_kJ_mol": -4.4, "entropy_at_298_K_J_mol_K": -182.1, "parting": ["Mo–F 2.18 Å, order 0.44", "H–O 1.17 Å, order 0.48"], "forming": ["Mo–O 2.00 Å, order 0.69", "H–F 1.20 Å, order 0.43"], "charge_on_the_first_reactants_atoms_e": -0.1, "structure_Å": "Mo 0.00 0.00 0.00; F 0.08 1.82 0.03; F -1.26 -0.06 -1.78; F 1.33 -0.04 -1.26; F -1.66 0.12 0.84; O 0.86 -0.50 1.30; N -0.02 -3.53 1.35; H -0.08 -4.37 1.90; H 0.46 -2.79 1.83; Si -1.19 -3.22 0.15; N -2.79 -2.75 0.47; H -3.48 -3.41 0.80; H -3.01 -1.81 0.75; N -1.27 -4.59 -0.83; H -0.45 -5.15 -1.03; H -2.01 -4.73 -1.50; O -0.57 -1.82 -0.59; H -1.12 -1.20 -1.42"}], "lowest_complexes_found": [{"what": "the reactants' complex", "enthalpy_over_the_free_reactants_at_298_K_kJ_mol": {"ωB97M-V": -102.1, "PW6B95-D3(BJ)": -99.4, "PBE0-D3(BJ)": -98.7, "r²SCAN-D4": -100.2, "range": "3.4 kJ/mol, 3% of their mean size", "signs": "agree"}, "entropy_at_298_K_J_mol_K": -176.6, "parting": ["Mo–F 1.87 Å, order 0.82", "H–O 0.96 Å, order 0.92"], "forming": ["Mo–O 3.95 Å, order 0.00", "H–F 2.11 Å, order 0.00"], "other_bonds_between_the_two": ["Mo–N 2.40 Å, order 0.42"], "charge_on_the_first_reactants_atoms_e": -0.14}]}], "rates": {"°C": [100, 200, 300, 400], "log10_rate_constant_cm3_per_molecule_and_s": {"ωB97M-V": [-15.4, -15.4, -15.4, -15.4], "PW6B95-D3(BJ)": [-15.5, -15.5, -15.5, -15.5], "PBE0-D3(BJ)": [-15.0, -15.1, -15.2, -15.2], "r²SCAN-D4": [-14.3, -14.5, -14.7, -14.8], "range": [1.2, 1.0, 0.8, 0.7]}, "ωB97M-V_log10_chance_per_collision": [-5.8, -5.9, -6.0, -6.0], "ωB97M-V_limited_at_300_°C_by": "a saddle", "ωB97M-V_tunnelling_factor_at_the_highest_saddle": [1.0, 1.0, 1.0, 1.0]}, "doubts": ["Some of these results are doubtful; see the notes after them."], "notes_on_the_results": {"doubts": ["In the product the new group has bent back and binds the metal again (Mo–N 2.51 Å, order 0.32), which lowers its enthalpy and entropy. A surface may not allow that, unless it's by a neighbouring group of the site itself."]}, "run_times": ["search over shapes, conformers and spins, with the learned potential OrbMol-v2, 4 runs (2 to 16 atoms): 12 to 117 s each on 4 vCPUs (AMD EPYC, Intel Xeon).", "ωB97X-D3(BJ) relaxations and vibrations, and single points in four functionals, in PySCF, 2 runs (6 to 12 atoms): 175 to 212 s each on 8 vCPUs (AMD EPYC).", "ωB97X-D3(BJ) relaxations and vibrations, and single points in four functionals, in PySCF (16 atoms): 2,028 s on 16 vCPUs (Intel Xeon).", "ωB97X-D3(BJ) relaxations and vibrations, and single points in four functionals, in PySCF (2 atoms): 10 s on 4 vCPUs (AMD EPYC).", "search for a reaction's path, with the learned potential OrbMol-v2, 2 runs (18 atoms): 506 to 653 s each on 16 vCPUs (AMD EPYC).", "ωB97X-D3(BJ) saddle search and vibrations, and single points in four functionals, in PySCF (18 atoms): 1,579 s on 16 vCPUs (AMD EPYC).", "ωB97X-D3(BJ) relaxation of a complex, its vibrations, and single points in four functionals, in PySCF (18 atoms): 1,618 s on 16 vCPUs (AMD EPYC).", "CCSD(T) in a triple-zeta basis, and MP2 in that and a quadruple-zeta one, in PySCF, 2 runs (6 to 12 atoms): 485 to 577 s each on 8 vCPUs (AMD EPYC).", "ωB97X-V relaxations and vibrations, and single points in four functionals, in PySCF (16 atoms): 1,411 s on 32 vCPUs (AMD EPYC).", "CCSD(T) in a triple-zeta basis, and MP2 in that and a quadruple-zeta one, in PySCF (16 atoms): 7,194 s on 32 vCPUs (Intel Xeon).", "CCSD(T) in a triple-zeta basis, and MP2 in that and a quadruple-zeta one, in PySCF (2 atoms): 4 s on 4 vCPUs (AMD EPYC)."]}